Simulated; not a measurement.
{"formula": "Fr2YAgF6", "space_group": "Fm-3m", "property": "orbital make-up of the electronic states", "method": {"name": "r²SCAN, with Löwdin's projections of the states", "program": "our DFT code", "known_error": "In our tests on 61 crystals, our DFT code and VASP agreed within 0.05 eV on a centre and 1 point on a share nine times in ten, but another choice of orbitals often changes a share by 10 to 60% of itself, and typically moves a centre by 0.1 eV, or by 0.3 for an early metal's d and 0.7 for a metal's p."}, "notes": ["Our DFT code projects the states on free atoms' orbitals, made orthogonal by Löwdin's method, and our own script averages over energy, so counts and shares are approximate.", "A shell's centre is the mean energy of the middle 80% of its filled states, over all its element's atoms, and its marks are the means around their 10% and 90% points. Its count includes its share of the bonds, so a formally empty shell has one too.", "What a shell has below the lowest energy that is counted, as in the 2s bands of N, O and F, is left out, so its count can be short.", "Energies are from the valence-band top, and states are counted down to −12 eV. A shell may have gaps between its marks, so its centre is a mean and needn't be a level. Weight in a distant band can pull a mark far out, and the centre too.", "The shares of the highest filled and the lowest empty state are means over any states that are degenerate with them. Those within 0.3 eV can differ, since a flatter band nearby can outweigh that state.", "The d shell of Y is wide enough to take in part of the neighbours' states, so its weight in the filled states can be too high.", "The values leave out spin–orbit coupling.", "The remaining notes are on the crystal's structure and ground state.", "Nearly all the compounds of Fr from which the hull is built are copies of like elements' compounds, so a missing competing phase is likelier than usual.", "r²SCAN puts Cu's and Ag's filled d levels too high, so such a compound's gap is typically 1 to 2 eV too narrow, and can close."], "caution": "Some of these results are doubtful; see the notes after them.", "values": {"filled_shells": {"Ag 4d": {"electrons_per_atom": 10.0, "centre_eV": -0.62, "lower_mark_eV": -2.2, "upper_mark_eV": -0.1}, "Y 4d": {"electrons_per_atom": 1.0, "centre_eV": -4.09, "lower_mark_eV": -5.9, "upper_mark_eV": -2.9}, "F 2p": {"electrons_per_atom": 5.7, "centre_eV": -3.27, "lower_mark_eV": -4.4, "upper_mark_eV": -2.6}}, "shares_within_0.3_eV_of_the_valence_band_top_percent": {"Ag 4d": 83, "F 2p": 15, "Y 4d": 1, "the rest": 2}, "shares_within_0.3_eV_of_the_conduction_band_bottom_percent": {"F 2p": 4, "the rest": 96}, "shares_of_the_highest_filled_state_percent": {"Ag 4d": 79, "F 2p": 19, "the rest": 1}, "shares_of_the_lowest_empty_state_percent": {"F 2p": 3, "the rest": 97}}, "structure": {"cell": {"a": 9.294}, "sites": [["Fr", "8c", 0.25, 0.25, 0.25], ["Ag", "4a", 0, 0, 0], ["Y", "4b", 0.5, 0.5, 0.5], ["F", "24e", 0.2662, 0, 0]], "relaxed_in": "r²SCAN", "starting_structure": "a guess, made by putting other elements into another crystal's structure, with its cell estimated from like compounds, by learned potentials and a fit to DFT's volumes"}, "ground_state": {"method": "r²SCAN", "program": "our DFT code", "energy_above_hull_meV_per_atom": 0, "magnetic_order": "none"}, "notes_on_the_results": {"notes": ["The rest of the states lies in shells that aren't named, such as most elements' outer s, or in no orbital, as between the atoms. At the conduction-band bottom it is so large that the named shells are a poor description. Most metals' empty p shells aren't projected on, so their neighbours' counts and shares take in part of that weight."]}, "run_times": {"this_property": ["Our DFT code, r²SCAN single point with density of states (10 atoms, 5×5×5 k-mesh, 11×11×11 k-mesh for the density of states): 11 s on 16 vCPUs (Intel Xeon)."]}}